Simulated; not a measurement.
{"material": "amorphous Si₆₆Y₃₄ oxynitride with 40% N", "family": "silicate, aluminate and oxynitride glasses", "design": {"Al": 0, "Mg": 0, "Sr": 0, "La": 0, "Y": 34, "Sc": 0, "Ta": 0, "Ti": 0, "nitrogen": 40}, "nominal_atomic_percent": {"Si": 26.14, "Y": 13.46, "O": 36.24, "N": 24.16}, "method": "One small cell of this glass, which a learned potential quenched from the melt. r²SCAN in the DFT code relaxed the atoms without spin, in a cell whose volume the potential had set, and HSE06 was run on the result. A gap lies between a cell's highest filled and lowest empty levels at Γ, so tail and defect states count. The formation energy is from the elements' crystals and O₂ and N₂ molecules, with no correction. The quench is many orders of magnitude faster than any real melt's, and the glass has no hydrogen or pores, so a deposited film may be denser or lighter. This composition may crystallise, unmix or lose nitrogen when it is really melted.", "check_against_measurements": "None of these values has been checked against measurements.", "atoms_in_the_cell": {"N": 19, "O": 28, "Si": 20, "Y": 11}, "shows_crystalline_order": false, "formation_energy_ev_per_atom": -2.427, "r2scan_gap_ev": 3.838, "hse06_gap_ev": 4.715, "relaxation": {"converged": true, "steps": 7, "energy_change_ev": -0.156, "largest_force_left_ev_per_angstrom": 0.022}, "structure_from_the_learned_potential": {"cubic_cell_side_angstrom": 10.012, "positions_angstrom": {"N": [[6.833, 7.984, 6.746], [0.671, 4.616, 4.477], [5.562, 1.664, 9.773], [6.254, 0.593, 2.123], [2.049, 9.181, 7.398], [0.934, 2.272, 6.583], [4.773, 9.357, 7.76], [0.11, 9.167, 9.447], [7.342, 9.788, 8.911], [7.079, 8.515, 3.895], [9.803, 4.359, 1.69], [8.659, 1.428, 0.357], [5.653, 3.521, 4.551], [7.973, 4.784, 3.495], [7.555, 2.319, 7.788], [9.112, 4.398, 6.404], [1.115, 0.158, 4.832], [4.973, 0.644, 4.563], [4.132, 2.498, 2.284]], "O": [[9.25, 9.783, 2.855], [7.883, 8.639, 1.101], [0.742, 1.764, 2.623], [5.419, 5.721, 2.666], [1.639, 3.476, 0.16], [5.845, 7.183, 9.132], [3.306, 8.814, 9.919], [4.384, 3.926, 8.777], [7.197, 4.996, 8.295], [7.69, 5.897, 0.808], [1.704, 9.197, 2.326], [2.119, 4.776, 6.726], [3.178, 6.359, 1.658], [8.615, 1.482, 4.957], [3.4, 6.677, 4.329], [0.059, 7.428, 7.298], [4.676, 2.14, 7.037], [6.194, 6.019, 5.074], [4.787, 8.35, 2.615], [6.633, 3.294, 1.509], [3.159, 2.785, 4.719], [9.245, 7.061, 2.535], [8.698, 6.738, 5.103], [3.054, 1.27, 8.806], [4.205, 6.663, 7.076], [9.472, 0.049, 6.967], [0.475, 6.118, 9.763], [9.503, 3.832, 8.901]], "Si": [[3.271, 9.565, 8.49], [0.837, 0.207, 3.182], [4.426, 2.299, 8.642], [8.351, 8.448, 2.694], [8.24, 3.853, 7.764], [5.349, 7.734, 7.59], [8.669, 5.54, 2.05], [4.58, 2.342, 3.947], [5.699, 9.612, 3.393], [0.386, 4.54, 0.116], [4.12, 6.811, 2.897], [9.997, 1.08, 5.73], [9.086, 5.148, 4.852], [7.183, 7.344, 5.243], [5.547, 2.038, 1.497], [7.303, 1.5, 9.236], [0.407, 8.933, 7.765], [6.282, 4.889, 3.861], [8.635, 9.743, 0.034], [0.829, 3.925, 6.08]], "Y": [[2.128, 6.943, 6.131], [8.242, 6.926, 8.672], [3.006, 0.872, 5.904], [5.754, 5.052, 0.218], [0.701, 1.851, 8.974], [1.624, 7.733, 0.841], [1.914, 3.584, 2.635], [6.803, 0.459, 6.527], [5.579, 9.134, 0.304], [8.471, 2.262, 2.601], [4.378, 4.384, 6.42]]}}, "structure_relaxed_by_dft": {"cubic_cell_side_angstrom": 10.012, "positions_angstrom": {"N": [[6.823, 7.999, 6.708], [0.67, 4.592, 4.463], [5.556, 1.604, 9.768], [6.282, 0.617, 2.128], [2.068, 9.111, 7.417], [0.924, 2.28, 6.592], [4.768, 9.362, 7.76], [0.13, 9.149, 9.491], [7.358, 9.789, 8.903], [7.083, 8.494, 3.87], [9.798, 4.35, 1.677], [8.666, 1.432, 0.35], [5.601, 3.538, 4.553], [7.952, 4.773, 3.496], [7.553, 2.337, 7.816], [9.124, 4.391, 6.404], [1.091, 0.171, 4.855], [4.983, 0.642, 4.554], [4.122, 2.481, 2.285]], "O": [[9.266, 9.753, 2.849], [7.896, 8.634, 1.08], [0.727, 1.723, 2.641], [5.412, 5.726, 2.675], [1.635, 3.489, 0.132], [5.841, 7.205, 9.117], [3.312, 8.892, 9.964], [4.395, 3.886, 8.824], [7.204, 5.028, 8.273], [7.677, 5.894, 0.821], [1.746, 9.162, 2.397], [2.126, 4.777, 6.695], [3.225, 6.401, 1.63], [8.56, 1.435, 5.027], [3.394, 6.74, 4.317], [0.027, 7.454, 7.299], [4.729, 2.145, 7.033], [6.19, 6.014, 5.088], [4.791, 8.379, 2.612], [6.607, 3.296, 1.446], [3.138, 2.734, 4.712], [9.25, 7.05, 2.523], [8.701, 6.721, 5.092], [3.052, 1.267, 8.731], [4.217, 6.67, 7.065], [9.535, 0.114, 7.08], [0.453, 6.119, 9.753], [9.49, 3.817, 8.91]], "Si": [[3.275, 9.555, 8.5], [0.839, 0.168, 3.206], [4.442, 2.272, 8.634], [8.353, 8.433, 2.676], [8.243, 3.866, 7.765], [5.355, 7.758, 7.574], [8.661, 5.525, 2.063], [4.564, 2.327, 3.942], [5.716, 9.617, 3.381], [0.382, 4.544, 0.107], [4.132, 6.845, 2.894], [9.97, 1.072, 5.764], [9.085, 5.125, 4.839], [7.19, 7.343, 5.219], [5.531, 2.03, 1.48], [7.3, 1.489, 9.239], [0.423, 8.932, 7.806], [6.263, 4.893, 3.87], [8.648, 9.744, 0.024], [0.831, 3.917, 6.066]], "Y": [[2.134, 6.946, 6.13], [8.252, 6.952, 8.669], [2.988, 0.856, 5.922], [5.736, 5.09, 0.237], [0.687, 1.87, 8.934], [1.631, 7.749, 0.859], [1.903, 3.526, 2.657], [6.757, 0.538, 6.504], [5.594, 9.165, 0.288], [8.481, 2.265, 2.552], [4.402, 4.387, 6.42]]}}, "run_times": ["a learned potential's quench at 7 K/ps in LAMMPS, 4 melts to a run, 4 runs (399 to 404 atoms): 3,323 to 5,262 s each on 4 vCPUs (AMD EPYC, Intel Xeon).", "a learned potential's quench of 6 small cells in LAMMPS (78 atoms): 254 s on 4 vCPUs (AMD EPYC).", "r²SCAN relaxation, 6 runs (78 to 81 atoms): 19 to 42 s each on 16 vCPUs (AMD EPYC, Intel Xeon).", "r²SCAN single point, 6 runs (78 to 81 atoms): 5 to 15 s each on 16 vCPUs (AMD EPYC, Intel Xeon).", "HSE06 single point, 6 runs (78 to 81 atoms): 13 to 28 s each on 16 vCPUs (AMD EPYC, Intel Xeon)."]}